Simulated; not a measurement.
{"subject": "Diffusion of P in place of Al, with one Al vacancy, along the Σ3 (112)[1-10] symmetric tilt boundary of IrAl (CsCl type)", "series": ["Vacancies, alone or with a guest, diffusing along the Σ3 (112)[1-10] symmetric tilt boundary of IrAl (CsCl type), in which the moving element changes", "Diffusion of P in place of Al, with one Al vacancy, along grain boundaries of IrAl (CsCl type), in which the boundary changes"], "method": "Plane-wave PAW r²SCAN, at a cutoff of 570 eV, with no spin–orbit coupling, zero-point energy, tunnelling or entropy. The periodic cell has 160 sites and one defect, 9.9 Å from its images. Its size is fixed, as are the atoms at its second boundary, 12.4 Å away. The perfect crystal's cell has 128 sites, and meshes that are about as dense. A learned potential proposed the defect's forms and the hops between them, some of several atoms at once, within about 4.5 Å of the boundary. An optimiser of ours then relaxed on r²SCAN's forces the forms that might be lowest, and the forms and saddles of the lowest routes, aiming at 0.03 eV/Å, on 4 k-points and with a Gaussian smearing of 0.25 eV. Those runs had no spin. It passed by those of the host's hops that the potential, corrected by the case's DFT results, put about 0.3 eV or more under their route's top. Hops in which atoms pass from site to site in a ring round the cell, or that take an antisite about half its width from the rest of the defect, were left out. Each relaxed hop was traced from end to end, in steps that move no atom by more than about 1 Å, so a short one may have no points but its ends and its top. No frequencies were calculated. Each energy is a single point on 27 k-points, with a search for lower electronic states, extrapolated from a smearing of 0.15 eV. There the program solves a few k-points and interpolates to the rest, and the search's trials take a coarser mesh. The other methods are such single points on r²SCAN's deciding structures, on 27 k-points, scaled to their own volume of IrAl: PBEsol (330 eV, lengths × 0.9984) and RPBE (330 eV, lengths × 1.0128). Lengths, charges and moments are r²SCAN's. A route is a chain of hops that carries P on without end, at least partly along the named direction, and its migration barrier is its highest point over that defect's lowest form. A guest and its vacancy or extra atom travel together, within about half the cell's width, so routes on which they part are left out. Of the host's atoms only Al was sent from site to site, so forms and routes with antisites weren't sought, though any that turned up count. They could raise or lower the barrier. Each migration barrier counts from the lowest state in its own cell, so where the boundary binds the mover it can have a higher one than the crystal and still carry more.", "known_errors": "In random cases without a gap, a second search, twice as hard and on another potential, changed the easiest direction's value by 0.03 eV on average (2% of the mean value), and by over 0.1 eV in 4 of 32, and the other direction's by 0.02 eV on average (1% of the mean value), and by over 0.1 eV in 3 of 32. In tests, mostly of metals' grain boundaries, a new search in a cell of about twice the area changed the easiest direction's value by 0.15 eV on average (8% of the mean value), and by over 0.1 eV in 7 of 12, and the other direction's by 0.13 eV on average (6% of the mean value), and by over 0.1 eV in 3 of 11. One ordered boundary or interface at 0 K isn't a real one, which is more disordered and has many routes. Perfect IrAl is barely stable against vacancies, and in r²SCAN slightly unstable. ", "lab_check": "Too few measurements could be compared to pass or fail our migration barriers in conducting compounds. The mean error of r²SCAN was 1.56 eV for 3 loosely measured activation energies of guests in films of TiN (205% of their size, with all of ours too high). Such measurements disagree widely, and a film may have open gaps between its grains.", "clean_boundary": {"method": "r²SCAN", "crystal": "CsCl type", "sigma": 3, "disorientation_deg": 60.0, "energy_J_m2": 0.603, "excess_volume_A": 0.17, "work_of_separation_J_m2": 4.16, "roomiest_hole_radius_A": 1.9, "roomiest_hole_radius_in_the_bulk_A": 1.67, "repeat_in_coincidence_cells": 1, "found_by": "A search of 1,282 trials on interatomic potentials, ranked by the learned PET-MAD, varied the grains' slide, the boundary's number of atoms and its repeat, at the crystal's composition. r²SCAN relaxed the lowest candidates, and this is the lowest of those that ended soundly, or the simplest that ties with it."}, "in_the_perfect_crystal": [{"defect": "P in place of Al, with one Al vacancy", "searched": {"PET-MAD": {"starts": 20, "forms": 4, "paths": 5}, "r²SCAN": {"forms": 2, "paths": 2}}, "forms": [{"form": "A", "P": {"neighbours_A": {"Ir": [2.41, 2.42, 2.42, 2.42, 2.67, 2.68, 2.68, 2.7]}, "next_atom_beyond_those_A": 3.03, "Voronoi_volume_A3": 13.3, "from_the_nearest_Al_site_A": 0.23, "Bader_charge_e": 0.11}, "emptiest_Al_site_before_it_was_emptied": {"neighbours_A": {"Ir": [2.59, 2.59, 2.59, 2.59, 2.59, 2.59, 2.59, 2.59], "Al": [2.99, 2.99, 2.99, 2.99, 2.99, 2.99]}, "next_atom_beyond_those_A": 4.23, "Voronoi_volume_A3": 13.4}, "nearest_atom_to_that_site_now_A": 2.58, "P_to_that_A": 2.77, "over_the_lowest_form_eV": {"r²SCAN": 0.0}}, {"form": "B", "P": {"neighbours_A": {"Ir": [2.46, 2.46, 2.54, 2.54, 2.55, 2.55, 2.62, 2.62], "Al": [2.98, 2.99, 3.02, 3.03, 3.1, 3.1]}, "next_atom_beyond_those_A": 4.18, "Voronoi_volume_A3": 12.9, "from_the_nearest_Al_site_A": 0.09, "Bader_charge_e": 0.1}, "emptiest_Al_site_before_it_was_emptied": {"neighbours_A": {"Ir": [2.59, 2.59, 2.59, 2.59, 2.59, 2.59, 2.59, 2.59], "Al": [2.99, 2.99, 2.99, 2.99, 2.99, 2.99]}, "next_atom_beyond_those_A": 4.23, "Voronoi_volume_A3": 13.4}, "nearest_atom_to_that_site_now_A": 2.6, "P_to_that_A": 4.14, "over_the_lowest_form_eV": {"r²SCAN": 0.43}}], "main_hops": [{"hop": 1, "between_forms": ["A", "A"], "atoms_that_move_A": [["P", 2.54]], "P_at_the_top": {"neighbours_A": {"Ir": [2.19, 2.2, 2.2, 2.2]}, "next_atom_beyond_those_A": 3.34, "Voronoi_volume_A3": 16.2, "Bader_charge_e": 0.45}, "top_over_its_two_ends_eV": {"r²SCAN": [0.76, 0.76]}, "top_over_the_lowest_form_eV": {"r²SCAN": 0.76}}, {"hop": 2, "between_forms": ["A", "B"], "atoms_that_move_A": [["Al", 2.87]], "Al_at_the_top": {"neighbours_A": {"Ir": [2.3, 2.3, 2.33, 2.33]}, "next_atom_beyond_those_A": 3.25, "Voronoi_volume_A3": 17.3, "Bader_charge_e": 2.18}, "top_over_its_two_ends_eV": {"r²SCAN": [2.63, 2.19]}, "top_over_the_lowest_form_eV": {"r²SCAN": 2.63}}], "lowest_route_in_any_direction": {"hops_in_a_repeat": 5, "repeat_A": 2.99, "highest_hop": 2, "migration_barrier_eV": {"r²SCAN": 2.63, "PBEsol": 2.56, "RPBE": 2.32}}}], "at_the_boundary": [{"defect": "P in place of Al, with one Al vacancy", "searched": {"PET-MAD": {"starts": 76, "forms": 47, "paths": 105}, "r²SCAN": {"forms": 12, "paths": 10, "further_tops_looked_at": 6}}, "forms": [{"form": "A", "P": {"height_A": 0.0, "neighbours_A": {"Ir": [2.34, 2.34, 2.39, 2.39], "Al": [2.6, 2.61]}, "next_atom_beyond_those_A": 3.34, "Voronoi_volume_A3": 15.9, "from_the_nearest_Al_site_A": 1.43, "Bader_charge_e": -0.04}, "emptiest_Al_site_before_it_was_emptied": {"height_A": 1.33, "neighbours_A": {"Ir": [2.58, 2.58, 2.58, 2.58, 2.61, 2.65, 2.65], "Al": [2.67, 2.95, 2.95, 2.98, 3.03, 3.03]}, "next_atom_beyond_those_A": 3.73, "Voronoi_volume_A3": 13.9}, "nearest_atom_to_that_site_now_A": 1.43, "P_to_that_A": 1.43, "over_the_lowest_form_eV": {"r²SCAN": 0.0}}, {"form": "B", "P": {"height_A": 2.05, "neighbours_A": {"Ir": [2.27, 2.3, 2.32, 2.4, 2.58]}, "next_atom_beyond_those_A": 2.92, "Voronoi_volume_A3": 14.0, "from_the_nearest_Al_site_A": 0.56, "Bader_charge_e": 0.18}, "emptiest_Al_site_before_it_was_emptied": {"height_A": 1.33, "neighbours_A": {"Ir": [2.58, 2.58, 2.58, 2.58, 2.61, 2.65, 2.65], "Al": [2.67, 2.95, 2.95, 2.98, 3.03, 3.03]}, "next_atom_beyond_those_A": 3.73, "Voronoi_volume_A3": 13.9}, "nearest_atom_to_that_site_now_A": 2.38, "P_to_that_A": 2.49, "over_the_lowest_form_eV": {"r²SCAN": 0.69}}, {"form": "C", "P": {"height_A": 1.27, "neighbours_A": {"Ir": [2.46, 2.48, 2.49, 2.51, 2.53, 2.55, 2.72], "Al": [2.59, 2.93, 3.08, 3.13, 3.18]}, "next_atom_beyond_those_A": 3.64, "Voronoi_volume_A3": 13.5, "from_the_nearest_Al_site_A": 0.16, "Bader_charge_e": -0.07}, "emptiest_Al_site_before_it_was_emptied": {"height_A": 0.0, "neighbours_A": {"Ir": [2.59, 2.59, 2.66, 2.66, 2.67, 2.67, 2.67, 2.67], "Al": [3.03, 3.03, 3.03, 3.03, 3.06, 3.06]}, "next_atom_beyond_those_A": 4.23, "Voronoi_volume_A3": 14.3}, "nearest_atom_to_that_site_now_A": 2.59, "P_to_that_A": 2.94, "over_the_lowest_form_eV": {"r²SCAN": 1.17}}, {"form": "D", "P": {"height_A": 0.11, "neighbours_A": {"Ir": [2.39, 2.4, 2.41, 2.45, 2.53]}, "next_atom_beyond_those_A": 2.81, "Voronoi_volume_A3": 13.6, "from_the_nearest_Al_site_A": 0.33, "Bader_charge_e": 0.07}, "emptiest_Al_site_before_it_was_emptied": {"height_A": 1.33, "neighbours_A": {"Ir": [2.58, 2.58, 2.58, 2.58, 2.61, 2.65, 2.65], "Al": [2.67, 2.95, 2.95, 2.98, 3.03, 3.03]}, "next_atom_beyond_those_A": 3.73, "Voronoi_volume_A3": 13.9}, "nearest_atom_to_that_site_now_A": 2.34, "P_to_that_A": 4.09, "over_the_lowest_form_eV": {"r²SCAN": 1.36}}, {"form": "E", "P": {"height_A": 1.32, "neighbours_A": {"Ir": [2.43, 2.49, 2.5, 2.53, 2.58, 2.59, 2.6], "Al": [2.65, 2.96, 2.96, 3.09, 3.13, 3.14]}, "next_atom_beyond_those_A": 3.61, "Voronoi_volume_A3": 13.2, "from_the_nearest_Al_site_A": 0.12, "Bader_charge_e": -0.06}, "emptiest_Al_site_before_it_was_emptied": {"height_A": 0.0, "neighbours_A": {"Ir": [2.59, 2.59, 2.66, 2.66, 2.67, 2.67, 2.67, 2.67], "Al": [3.03, 3.03, 3.03, 3.03, 3.06, 3.06]}, "next_atom_beyond_those_A": 4.23, "Voronoi_volume_A3": 14.3}, "nearest_atom_to_that_site_now_A": 2.61, "P_to_that_A": 4.17, "over_the_lowest_form_eV": {"r²SCAN": 1.46}}, {"form": "F", "P": {"height_A": 0.22, "neighbours_A": {"Ir": [2.37, 2.45, 2.47, 2.47, 2.55, 2.64]}, "next_atom_beyond_those_A": 2.9, "Voronoi_volume_A3": 13.7, "from_the_nearest_Al_site_A": 0.32, "Bader_charge_e": 0.08}, "emptiest_Al_site_before_it_was_emptied": {"height_A": 2.49, "neighbours_A": {"Ir": [2.55, 2.55, 2.58, 2.6, 2.62, 2.62, 2.63, 2.63], "Al": [2.95, 2.95, 3.01, 3.01, 3.02, 3.06]}, "next_atom_beyond_those_A": 4.23, "Voronoi_volume_A3": 13.5}, "nearest_atom_to_that_site_now_A": 2.55, "P_to_that_A": 4.91, "over_the_lowest_form_eV": {"r²SCAN": 1.82}}, {"form": "G", "P": {"height_A": 2.25, "neighbours_A": {"Ir": [2.36, 2.36, 2.38, 2.39]}, "next_atom_beyond_those_A": 2.68, "Voronoi_volume_A3": 12.9, "from_the_nearest_Al_site_A": 0.26, "Bader_charge_e": 0.13}, "emptiest_Al_site_before_it_was_emptied": {"height_A": 0.0, "neighbours_A": {"Ir": [2.59, 2.59, 2.66, 2.66, 2.67, 2.67, 2.67, 2.67], "Al": [3.03, 3.03, 3.03, 3.03, 3.06, 3.06]}, "next_atom_beyond_those_A": 4.23, "Voronoi_volume_A3": 14.3}, "nearest_atom_to_that_site_now_A": 2.59, "P_to_that_A": 4.0, "over_the_lowest_form_eV": {"r²SCAN": 1.94}}, {"form": "H", "P": {"height_A": 0.01, "neighbours_A": {"Ir": [2.47, 2.47, 2.52, 2.53, 2.65, 2.66, 2.68, 2.69], "Al": [3.05, 3.06, 3.07, 3.08, 3.16, 3.16]}, "next_atom_beyond_those_A": 4.19, "Voronoi_volume_A3": 13.7, "from_the_nearest_Al_site_A": 0.09, "Bader_charge_e": 0.04}, "emptiest_Al_site_before_it_was_emptied": {"height_A": 0.0, "neighbours_A": {"Ir": [2.59, 2.59, 2.66, 2.66, 2.67, 2.67, 2.67, 2.67], "Al": [3.03, 3.03, 3.03, 3.03, 3.06, 3.06]}, "next_atom_beyond_those_A": 4.23, "Voronoi_volume_A3": 14.3}, "nearest_atom_to_that_site_now_A": 2.59, "P_to_that_A": 4.15, "over_the_lowest_form_eV": {"r²SCAN": 2.07}}], "main_hops": [{"hop": 1, "between_forms": ["A", "C"], "atoms_that_move_A": [["Al", 3.08], ["P", 1.39]], "P_at_the_top": {"height_A": 1.4, "neighbours_A": {"Al": [2.3], "Ir": [2.34, 2.37, 2.41, 2.41]}, "next_atom_beyond_those_A": 2.69, "Voronoi_volume_A3": 12.9, "Bader_charge_e": -0.39}, "top_over_its_two_ends_eV": {"r²SCAN": [2.23, 1.06]}, "top_over_the_lowest_form_eV": {"r²SCAN": 2.23}}, {"hop": 2, "between_forms": ["D", "E"], "atoms_that_move_A": [["P", 3.98]], "P_at_the_top": {"height_A": 0.04, "neighbours_A": {"Ir": [2.09, 2.11, 2.15], "Al": [2.61, 2.7, 2.71]}, "next_atom_beyond_those_A": 3.32, "Voronoi_volume_A3": 15.4, "Bader_charge_e": 0.22}, "top_over_its_two_ends_eV": {"r²SCAN": [1.45, 1.34]}, "top_over_the_lowest_form_eV": {"r²SCAN": 2.8}}, {"hop": 3, "between_forms": ["B", "G"], "atoms_that_move_A": [["Al", 2.95]], "Al_at_the_top": {"height_A": 0.67, "neighbours_A": {"Ir": [2.33, 2.44, 2.48, 2.69], "Al": [2.46], "P": [2.85]}, "next_atom_beyond_those_A": 3.04, "Voronoi_volume_A3": 17.3, "Bader_charge_e": 2.11}, "top_over_its_two_ends_eV": {"r²SCAN": [2.23, 0.98]}, "top_over_the_lowest_form_eV": {"r²SCAN": 2.92}}, {"hop": 4, "between_forms": ["F", "H"], "atoms_that_move_A": [["Al", 2.93]], "Al_at_the_top": {"height_A": 1.29, "neighbours_A": {"Ir": [2.35, 2.38, 2.41, 2.47]}, "next_atom_beyond_those_A": 2.86, "Voronoi_volume_A3": 18.0, "Bader_charge_e": 2.15}, "top_over_its_two_ends_eV": {"r²SCAN": [1.54, 1.28]}, "top_over_the_lowest_form_eV": {"r²SCAN": 3.36}}], "lowest_route_along_[1-10]": {"hops_in_a_repeat": 10, "repeat_A": {"[1-10]": 4.23, "[11-1]": 0.0}, "highest_hop": 3, "migration_barrier_eV": {"r²SCAN": 2.92, "PBEsol": 2.67, "RPBE": 2.49}}, "lowest_route_along_[11-1]": {"hops_in_a_repeat": 8, "repeat_A": {"[1-10]": 0.0, "[11-1]": 5.18}, "highest_hop": 4, "migration_barrier_eV": {"r²SCAN": 3.36, "PBEsol": 3.07, "RPBE": 2.86}}}], "result": {"in the perfect crystal": {"migration_barrier_eV": {"r²SCAN": 2.63, "PBEsol": 2.56, "RPBE": 2.32}}, "along [1-10]": {"migration_barrier_eV": {"r²SCAN": 2.92, "PBEsol": 2.67, "RPBE": 2.49}}, "along [11-1]": {"migration_barrier_eV": {"r²SCAN": 3.36, "PBEsol": 3.07, "RPBE": 2.86}}, "segregation_energy_eV_negative_if_bound": {"r²SCAN": -1.11, "PBEsol": -0.73, "RPBE": -0.78}, "easiest_top_over_the_lowest_state_in_the_perfect_crystal_eV": {"r²SCAN": 1.81, "PBEsol": 1.94, "RPBE": 1.7}, "easiest_direction_less_the_perfect_crystal_eV": {"r²SCAN": 0.29, "PBEsol": 0.11, "RPBE": 0.17}, "agreement": "The methods agree on the sign. In r²SCAN, PBEsol and RPBE the migration barrier is higher along the boundary. They span 0.18 eV, or 62% of the largest.", "with_the_segregation_energy_counted": {"about": "That difference plus the segregation energy is the change in the activation energy of the flux that this defect carries, while it's dilute and in equilibrium with the perfect crystal. A strongly bound one soon fills its sites, and then gains less. Another defect may carry more.", "easiest_direction_less_the_perfect_crystal_eV": {"r²SCAN": -0.82, "PBEsol": -0.62, "RPBE": -0.61}, "agreement": "The methods agree on the sign. In r²SCAN, PBEsol and RPBE that flux has a lower activation energy along the boundary. They span 0.21 eV, or 26% of the largest."}, "log10_rates": {"about": "The common logarithm of (kT/h) exp(−E/kT), per second, with that migration barrier as E. The prefactor is assumed, and entropies and correlation are left out, so it may be off by a few powers of ten. It's for a defect that is already there.", "at_100_C": {"easiest direction": {"r²SCAN": -26.5, "PBEsol": -23.2, "RPBE": -20.7, "spread": 5.8}, "perfect crystal": {"r²SCAN": -22.6, "PBEsol": -21.7, "RPBE": -18.4, "spread": 4.2}}, "at_400_C": {"easiest direction": {"r²SCAN": -8.7, "PBEsol": -6.8, "RPBE": -5.5, "spread": 3.2}, "perfect crystal": {"r²SCAN": -6.5, "PBEsol": -6.0, "RPBE": -4.2, "spread": 2.3}}}}, "structures": {"of": "P in place of Al, with one Al vacancy, at the boundary, relaxed in r²SCAN", "cell_A": [[8.4672, 5.1851, 0.0], [-8.4672, 5.1851, 0.0], [0.0, 0.0, 24.7844]], "boundary_at_z_A": 12.39, "symbols": "Ir Ir Ir Ir Ir Ir Ir Ir Ir Ir Ir Ir Al Al Al Al Al Al Al Al Al Al Al Al Ir Ir Ir Ir Ir Ir Ir Ir Ir Ir Ir Ir Ir Ir Ir Ir Ir Ir Ir Ir Ir Ir Ir Ir Ir Ir Ir Ir Ir Ir Ir Ir Ir Ir Ir Ir Ir Ir Ir Ir Ir Ir Ir Ir Ir Ir Ir Ir Ir Ir Ir Ir Ir Ir Ir Ir Ir Ir Ir Ir Ir Ir Ir Ir Ir Ir Ir Ir Al Al Al Al Al Al Al Al Al Al Al Al Al Al Al Al Al Al Al Al Al Al Al Al Al Al Al Al Al Al Al Al Al Al Al Al Al Al Al Al Al Al Al Al Al Al Al Al Al Al Al Al Al Al Al Al Al Al Al Al Al Al Al Al Al Al P", "lowest_form_A": [[-2.12, 6.96, 0.0], [-4.23, 8.66, 1.37], [-4.23, 8.66, 23.42], [2.12, 1.78, 0.0], [0.0, 3.48, 1.37], [0.0, 3.48, 23.42], [2.12, 6.96, 0.0], [0.0, 8.66, 1.37], [0.0, 8.66, 23.42], [6.35, 6.96, 0.0], [4.23, 8.66, 1.37], [4.23, 8.66, 23.42], [-2.12, 9.56, 0.0], [-4.23, 6.09, 1.33], [-4.23, 6.09, 23.45], [2.12, 4.37, 0.0], [0.0, 0.9, 1.33], [0.0, 0.9, 23.45], [2.12, 9.56, 0.0], [0.0, 6.09, 1.33], [0.0, 6.09, 23.45], [6.35, 9.56, 0.0], [4.23, 6.09, 1.33], [4.23, 6.09, 23.45], [-2.12, 5.2, 2.53], [-4.24, 6.92, 3.78], [-2.12, 8.64, 4.98], [-4.23, 5.18, 6.2], [-2.11, 6.9, 7.42], [-4.23, 8.62, 8.6], [-2.1, 10.36, 9.84], [-4.24, 6.9, 11.04], [-2.28, 8.7, 12.39], [-4.23, 6.9, 13.75], [-2.1, 10.36, 14.94], [-4.23, 8.62, 16.18], [-2.11, 6.9, 17.37], [-4.23, 5.18, 18.58], [-2.12, 8.64, 19.8], [-4.23, 6.92, 21.0], [-2.12, 5.2, 22.26], [2.12, 0.01, 2.53], [-0.0, 1.73, 3.78], [2.12, 3.46, 4.98], [-0.0, -0.01, 6.2], [2.11, 1.71, 7.42], [-0.0, 3.44, 8.62], [2.1, 5.17, 9.84], [0.04, 1.75, 11.02], [2.27, 3.52, 12.39], [0.04, 1.75, 13.76], [2.1, 5.17, 14.94], [-0.0, 3.44, 16.17], [2.11, 1.71, 17.37], [-0.0, -0.01, 18.59], [2.12, 3.46, 19.8], [0.0, 1.73, 21.01], [2.12, 0.02, 22.26], [2.12, 5.2, 2.52], [-0.0, 6.92, 3.78], [2.12, 8.64, 4.98], [0.0, 5.18, 6.2], [2.12, 6.91, 7.42], [0.0, 8.62, 8.62], [2.12, 10.36, 9.88], [-0.05, 6.93, 11.02], [2.02, 8.63, 12.39], [-0.04, 6.93, 13.76], [2.12, 10.36, 14.91], [0.0, 8.62, 16.17], [2.12, 6.91, 17.37], [0.0, 5.18, 18.59], [2.12, 8.64, 19.8], [0.0, 6.92, 21.01], [2.12, 5.2, 22.26], [6.35, 5.2, 2.53], [4.23, 6.92, 3.78], [6.35, 8.64, 4.98], [4.23, 5.19, 6.19], [6.34, 6.91, 7.42], [4.23, 8.63, 8.64], [6.35, 10.36, 9.88], [4.23, 6.73, 10.99], [6.43, 8.63, 12.39], [4.23, 6.73, 13.8], [6.35, 10.36, 14.91], [4.24, 8.63, 16.14], [6.34, 6.91, 17.37], [4.23, 5.19, 18.6], [6.35, 8.64, 19.8], [4.23, 6.92, 21.01], [6.35, 5.2, 22.26], [-2.12, 7.78, 2.5], [-4.24, 9.51, 3.75], [-2.12, 6.05, 4.98], [-4.23, 7.78, 6.23], [-2.12, 9.5, 7.44], [-4.23, 6.04, 8.66], [-2.17, 7.81, 9.91], [-2.14, 6.04, 12.39], [-2.17, 7.81, 14.87], [-4.23, 6.04, 16.12], [-2.12, 9.5, 17.35], [-4.23, 7.78, 18.56], [-2.12, 6.05, 19.81], [-4.23, 9.51, 21.04], [-2.12, 7.78, 22.28], [2.12, 2.6, 2.5], [0.0, 4.33, 3.75], [2.12, 0.86, 4.98], [-0.0, 2.59, 6.2], [2.12, 4.31, 7.44], [-0.01, 0.84, 8.66], [2.17, 2.62, 9.91], [0.02, 4.31, 11.05], [2.14, 0.86, 12.39], [0.02, 4.31, 13.74], [2.17, 2.62, 14.87], [-0.01, 0.84, 16.12], [2.12, 4.31, 17.35], [-0.0, 2.59, 18.58], [2.12, 0.86, 19.81], [0.0, 4.33, 21.03], [2.12, 2.6, 22.28], [2.12, 7.78, 2.5], [-0.0, 9.51, 3.75], [2.12, 6.05, 4.97], [0.0, 7.77, 6.2], [2.12, 9.5, 7.44], [0.01, 6.03, 8.66], [2.12, 7.76, 9.92], [-0.03, 9.5, 11.05], [1.96, 6.07, 12.39], [-0.03, 9.5, 13.74], [2.12, 7.77, 14.87], [0.01, 6.03, 16.12], [2.12, 9.5, 17.34], [0.0, 7.77, 18.58], [2.12, 6.05, 19.81], [-0.0, 9.51, 21.03], [2.12, 7.78, 22.29], [6.35, 7.78, 2.5], [4.23, 9.52, 3.75], [6.35, 6.05, 4.97], [4.23, 7.78, 6.21], [6.35, 9.5, 7.44], [4.23, 5.99, 8.64], [6.34, 7.76, 9.92], [4.23, 9.43, 11.07], [6.5, 6.07, 12.39], [4.23, 9.43, 13.72], [6.34, 7.77, 14.87], [4.23, 5.99, 16.14], [6.35, 9.5, 17.34], [4.23, 7.78, 18.58], [6.35, 6.05, 19.81], [4.23, 9.52, 21.03], [6.35, 7.78, 22.29], [-4.24, 9.97, 12.39]], "top_of_the_easiest_route_A": [[-2.12, 6.96, 0.0], [-4.23, 8.66, 1.37], [-4.23, 8.66, 23.42], [2.12, 1.78, 0.0], [0.0, 3.48, 1.37], [0.0, 3.48, 23.42], [2.12, 6.96, 0.0], [0.0, 8.66, 1.37], [0.0, 8.66, 23.42], [6.35, 6.96, 0.0], [4.23, 8.66, 1.37], [4.23, 8.66, 23.42], [-2.12, 9.56, 0.0], [-4.23, 6.09, 1.33], [-4.23, 6.09, 23.45], [2.12, 4.37, 0.0], [0.0, 0.9, 1.33], [0.0, 0.9, 23.45], [2.12, 9.56, 0.0], [0.0, 6.09, 1.33], [0.0, 6.09, 23.45], [6.35, 9.56, 0.0], [4.23, 6.09, 1.33], [4.23, 6.09, 23.45], [-2.11, 5.22, 2.52], [-4.23, 6.94, 3.77], [-2.11, 8.68, 4.95], [-4.24, 5.22, 6.17], [-2.09, 6.93, 7.36], [-4.18, 8.66, 8.61], [-2.09, 10.35, 9.72], [-4.14, 7.01, 10.99], [-2.13, 8.51, 12.65], [-4.28, 6.78, 13.75], [-2.13, 10.28, 14.97], [-4.26, 8.54, 16.22], [-2.13, 6.85, 17.4], [-4.24, 5.13, 18.6], [-2.12, 8.61, 19.81], [-4.24, 6.89, 21.02], [-2.12, 5.19, 22.26], [2.12, 0.03, 2.52], [0.01, 1.76, 3.77], [2.13, 3.49, 4.98], [0.01, 0.05, 6.18], [2.13, 1.77, 7.42], [0.01, 3.51, 8.61], [2.11, 5.25, 9.89], [0.02, 1.78, 11.01], [2.06, 3.42, 12.43], [-0.0, 1.65, 13.72], [2.1, 5.1, 14.95], [-0.03, 3.38, 16.18], [2.1, 1.66, 17.38], [-0.01, -0.05, 18.59], [2.11, 3.42, 19.81], [-0.01, 1.71, 21.01], [2.11, 0.0, 22.26], [2.12, 5.21, 2.52], [0.0, 6.94, 3.77], [2.12, 8.67, 4.97], [0.02, 5.21, 6.18], [2.13, 6.95, 7.4], [0.01, 8.7, 8.57], [2.14, 10.44, 9.88], [-0.22, 7.08, 10.94], [2.04, 8.62, 12.38], [0.02, 6.81, 13.74], [2.1, 10.28, 14.93], [0.0, 8.56, 16.18], [2.11, 6.85, 17.37], [-0.01, 5.14, 18.6], [2.11, 8.61, 19.81], [-0.0, 6.9, 21.01], [2.12, 5.19, 22.26], [6.35, 5.21, 2.52], [4.24, 6.94, 3.77], [6.36, 8.68, 4.96], [4.24, 5.22, 6.19], [6.36, 6.98, 7.39], [4.23, 8.71, 8.58], [6.36, 10.41, 9.82], [4.15, 7.13, 10.95], [6.35, 8.58, 12.39], [4.23, 6.76, 13.7], [6.33, 10.28, 14.94], [4.22, 8.56, 16.16], [6.34, 6.86, 17.38], [4.22, 5.14, 18.6], [6.34, 8.61, 19.81], [4.23, 6.9, 21.01], [6.35, 5.19, 22.26], [-2.12, 7.8, 2.49], [-4.23, 9.54, 3.75], [-2.11, 6.08, 4.97], [-4.22, 7.82, 6.21], [-2.11, 9.53, 7.36], [-4.21, 6.09, 8.62], [-2.12, 5.91, 12.45], [-4.3, 9.31, 13.85], [-2.13, 7.66, 14.99], [-4.26, 5.96, 16.14], [-2.12, 9.46, 17.35], [-4.25, 7.72, 18.61], [-2.12, 6.01, 19.83], [-4.24, 9.49, 21.04], [-2.12, 7.77, 22.29], [2.12, 2.61, 2.5], [0.01, 4.35, 3.74], [2.13, 0.9, 4.97], [0.01, 2.64, 6.2], [2.15, 4.36, 7.46], [0.02, 0.93, 8.64], [2.15, 2.68, 9.94], [-0.01, 4.37, 11.06], [2.1, 0.83, 12.39], [-0.02, 4.22, 13.73], [2.06, 2.5, 14.88], [-0.02, 0.8, 16.12], [2.09, 4.26, 17.37], [-0.01, 2.54, 18.59], [2.11, 0.83, 19.82], [-0.01, 4.31, 21.04], [2.11, 2.59, 22.29], [2.12, 7.8, 2.5], [0.01, 9.54, 3.74], [2.12, 6.08, 4.97], [0.01, 7.81, 6.19], [2.12, 9.55, 7.43], [0.02, 6.09, 8.63], [2.03, 7.85, 9.88], [-0.01, 9.65, 11.12], [2.1, 6.0, 12.37], [-0.03, 9.44, 13.76], [2.13, 7.69, 14.85], [-0.01, 5.98, 16.13], [2.11, 9.45, 17.36], [-0.0, 7.73, 18.59], [2.11, 6.02, 19.82], [-0.01, 9.49, 21.04], [2.12, 7.77, 22.29], [6.35, 7.8, 2.49], [4.24, 9.54, 3.74], [6.36, 6.09, 4.96], [4.24, 7.82, 6.19], [6.36, 9.55, 7.41], [4.22, 6.08, 8.67], [6.36, 7.82, 9.91], [4.26, 9.63, 11.05], [4.92, 5.07, 11.72], [4.21, 9.35, 13.71], [6.33, 7.66, 14.83], [4.23, 5.98, 16.13], [6.34, 9.44, 17.36], [4.22, 7.73, 18.58], [6.34, 6.01, 19.81], [4.23, 9.49, 21.04], [6.35, 7.77, 22.29], [-2.24, 8.13, 10.36]]}, "run_times": ["search for forms and paths on the learned potential PET-MAD (159 atoms): 1,520 s on 16 vCPUs (AMD EPYC).", "r²SCAN relaxations of forms, paths and saddles in the DFT code, 29 runs (127 to 159 atoms): 166 to 3,148 s each on 8 vCPUs (AMD EPYC, AMD EPYC 9755, Intel Xeon).", "search for forms and paths on the learned potential PET-MAD, 10 runs (127 to 159 atoms): 3 to 178 s each on 8 vCPUs (AMD EPYC, Intel Xeon).", "r²SCAN single point, with a search for lower electronic states, in the DFT code, 14 runs (128 to 160 atoms): 322 to 1,077 s each on 16 vCPUs (AMD EPYC, Intel Xeon).", "PBEsol stresses of the perfect crystal, for its lattice, in the DFT code (2 atoms): 8 s on 16 vCPUs (AMD EPYC).", "PBEsol single point, with a search for lower electronic states, in the DFT code, 5 runs (127 to 159 atoms): 18 to 19 s each on one H100.", "RPBE stresses of the perfect crystal, for its lattice, in the DFT code (2 atoms): 8 s on 16 vCPUs (AMD EPYC).", "RPBE single point, with a search for lower electronic states, in the DFT code, 5 runs (127 to 159 atoms): 18 to 24 s each on one H100.", "PBEsol single point, with a search for lower electronic states, in the DFT code, 2 runs (128 to 160 atoms): 93 to 241 s each on 16 vCPUs (AMD EPYC).", "RPBE single point, with a search for lower electronic states, in the DFT code, 2 runs (128 to 160 atoms): 83 to 266 s each on 16 vCPUs (AMD EPYC).", "r²SCAN single point, with a search for lower electronic states, in the DFT code, 4 runs (127 atoms): 43 to 48 s each on one H100."]}